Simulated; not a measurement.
{"formula": "Ba4MgIr3O12", "space_group": "R-3m", "property": "orbital make-up of the electronic states", "method": {"name": "r²SCAN, with Löwdin's projections of the states", "program": "our DFT code", "known_error": "In our tests on 61 crystals, our DFT code and VASP agreed within 0.05 eV on a centre and 1 point on a share nine times in ten, but another choice of orbitals often changes a share by 10 to 60% of itself, and typically moves a centre by 0.1 eV, or by 0.3 for an early metal's d and 0.7 for a metal's p."}, "notes": ["Our DFT code projects the states on free atoms' orbitals, made orthogonal by Löwdin's method, and our own script averages over energy, so counts and shares are approximate.", "A shell's centre is the mean energy of the middle 80% of its filled states, over all its element's atoms, and its marks are the means around their 10% and 90% points. Its count includes its share of the bonds, so a formally empty shell has one too.", "What a shell has below the lowest energy that is counted, as in the 2s bands of N, O and F, is left out, so its count can be short.", "Energies are from the Fermi level, and states are counted down to −12 eV, or −17 for Ba 5p. A shell may have gaps between its marks, so its centre is a mean and needn't be a level. Weight in a distant band can pull a mark far out, and the centre too.", "Densities of states are of both spins, and are converged to about 5%, except beside narrow peaks and in dips. Those at the Fermi level are averaged over about 0.1 eV, so beside a steep edge they take in its tail.", "The rest of the states lies in shells that aren't named, such as most elements' outer s, or in no orbital, as between the atoms. Most metals' empty p shells aren't projected on, so their neighbours' counts and shares take in part of that weight.", "The empty d shell of Ba is projected on for the shares, and not for the counts.", "The d shell of Ba is wide enough to take in part of the neighbours' states, so its weight at the Fermi level can be too high.", "These states are calculated without spin–orbit coupling, which would split Ba 5p and Ir 5d.", "The remaining notes are on the crystal's structure and ground state.", "Without a U, r²SCAN can turn an insulating oxide or halide with moments into a metal.", "The magnetic orders were compared without spin–orbit coupling, which is strong on Ir, and can change which is lowest.", "r²SCAN can give a metal moments that are too large, or that the real one lacks, and can choose the wrong order."], "caution": "The crystal's structure or ground state is in some doubt; see the notes after the results.", "values": {"filled_shells": {"Ba 5p": {"electrons_per_atom": 5.9, "centre_eV": -12.06, "lower_mark_eV": -12.5, "upper_mark_eV": -10.8}, "Ir 5d": {"electrons_per_atom": 6.5, "centre_eV": -4.57, "lower_mark_eV": -7.3, "upper_mark_eV": -0.6}, "O 2p": {"electrons_per_atom": 5.0, "centre_eV": -3.84, "lower_mark_eV": -6.7, "upper_mark_eV": -1.5}}, "states_at_the_fermi_level_per_eV_per_atom": 0.51, "mean_states_per_eV_per_atom_in_ranges_from_the_fermi_level": {"−1.5 to 0 eV": 0.39, "−0.3 to 0 eV": 0.17, "0 to 0.3 eV": 0.45, "0 to 1.5 eV": 0.17}, "shares_at_the_fermi_level_percent": {"Ir 5d": 49, "O 2p": 44, "Ba 5d": 4, "the rest": 3}, "states_at_the_fermi_level_per_eV_per_atom_of_its_element": {"Ba 5d": 0.11, "Ir 5d": 1.68, "O 2p": 0.38}}, "structure": {"cell": {"a": 5.772, "c": 28.816}, "sites": [["Ba", "6c", 0, 0, 0.1242], ["Ba", "6c", 0, 0, 0.2905], ["Mg", "3a", 0, 0, 0], ["Ir", "3b", 0, 0, 0.5], ["Ir", "6c", 0, 0, 0.4111], ["O", "18h", 0.1569, 0.8431, 0.4559], ["O", "18h", 0.1617, 0.8383, 0.6257]], "relaxed_in": "r²SCAN", "starting_structure": "a guess, made by putting other elements into another crystal's structure, and relaxing or resizing it with learned potentials"}, "ground_state": {"method": "r²SCAN", "program": "our DFT code", "energy_above_hull_meV_per_atom": 0, "magnetic_order": "antiferromagnetic"}, "notes_on_the_results": {"notes": ["Within 1.5 eV of the Fermi level the density of states, per eV and atom and averaged over about 0.1 eV, is highest (0.76) at −0.55 eV. It stays above half of that from −0.78 to −0.38 eV. Within 1.5 eV of the Fermi level it is lowest (0.000) at the upper end of that range.", "The remaining notes are on the crystal's structure and ground state.", "The Ir ions lie on a symmetry axis and, by a rough count from the net moment, may have their d level partly filled. Uniform strains that split it led to no clearly lower state, but no run started from a Jahn–Teller distortion that alternates from ion to ion. So r²SCAN could have missed a gap that needs such a distortion, or an order of the orbitals or charges."]}, "run_times": {"this_property": ["Our DFT code, r²SCAN single point with density of states, 2 runs (20 atoms, 7×7×7 k-mesh, 13×13×13 k-mesh for the density of states, spin-polarised): 3.8 to 3.9 min each on 16 vCPUs (AMD EPYC).", "Of these, the runs added for the analysis of the shells (methods run: r²SCAN) used 62 vCPU-minutes.", "Of these, the runs added for the analysis of the Fermi level (methods run: r²SCAN) used 60 vCPU-minutes.", "A calculation may also rest on runs that weren't added for it."]}}